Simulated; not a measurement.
{"formula": "La2Be2SiO7", "space_group": "P-42_1m", "property": "effective masses", "method": {"name": "r²SCAN without spin–orbit coupling or phonons, as the bare bands' conductivity masses, averaged over each edge's carriers at 300 K", "program": "The DFT code and BoltzTraP2 26.3.1"}, "notes": ["A carrier's mass is the harmonic mean over directions.", "The distance to the next band is the least at one k-point, among the states within 0.1 eV of the edge.", "The remaining notes are on the crystal's structure and ground state.", "The gap in r²SCAN is typically 20 to 30% too narrow, by our tests."], "caution": "Some of these results are doubtful; see the notes after them.", "structure": {"cell": {"a": 7.569, "c": 4.941}, "sites": [["La", "4e", 0.162, 0.662, 0.4965], ["Be", "4e", 0.3658, 0.8658, 0.0333], ["Si", "2a", 0, 0, 0], ["O", "2c", 0, 0.5, 0.8367], ["O", "4e", 0.359, 0.859, 0.7137], ["O", "8f", 0.0754, 0.1645, 0.8164]], "relaxed_in": "r²SCAN", "starting_structure": "a guess, made by putting other elements into another crystal's structure, and relaxing or resizing it with learned potentials"}, "values": {"electron_mass_mₑ": 9.3, "electron_masses_by_direction_mₑ": {"in the ab plane": 10, "along c": 7.9}, "electron_density_of_states_mass_mₑ": 11, "effective_density_of_conduction_states_at_300_K_per_cm3": 9.5e+20, "conduction_bottom_at": "M", "distance_to_the_next_conduction_band_eV": 0.0, "hole_mass_mₑ": 2.8, "hole_masses_by_direction_mₑ": {"in the ab plane": 2.9, "along c": 2.6}, "hole_density_of_states_mass_mₑ": 2.6, "effective_density_of_valence_states_at_300_K_per_cm3": 1e+20, "valence_top_at": "Γ", "distance_to_the_next_valence_band_eV": 0.17}, "ground_state": {"method": "r²SCAN", "program": "dft", "energy_above_hull_meV_per_atom": 0, "magnetic_order": "none"}, "notes_on_the_results": {"notes": ["Two bands meet at the conduction bottom, to within 5 meV.", "HSE06 puts the conduction bottom at Γ, so the electrons' masses may differ from these."], "on_the_method": {"known_error": "We have no test on bands as narrow as its electrons', whose masses depend strongly on the functional, and whose real carriers often hop as small polarons, while in our tests the holes' masses of nine semiconductors were 13% off HSE06's."}}, "run_times": {"this_property": ["r²SCAN single point with band energies, 4 runs (24 atoms, 45 k-points): from 11 s (bands at 30 k-points) to 54 s (bands at 320 k-points) on 16 vCPUs (Intel Xeon), summing to 2.5 min.", "r²SCAN single point with band energies (24 atoms, 45 k-points, bands at 18 k-points): 27 s on 4 vCPUs (Intel Xeon).", "BoltzTraP2, band interpolation and Boltzmann transport (24 atoms, 18 bands, 122 irreducible k-points): 8 s on 4 vCPUs (Intel Xeon).", "Together these used 43 vCPU-minutes."]}}